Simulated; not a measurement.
{"reaction": "Rh(hfac)(CO)2 + BCl3 → RhCl(CO)2 + BCl2OC(CF3)(CHC(CF3)(O))", "what": "Exchange of ligands in the gas: hfac on Rh changes places with Cl on the B of BCl3.", "abbreviations": {"hfac": "hexafluoroacetylacetonate, C5HO2F6"}, "about": "One reaction of two uncharged molecules in the gas. The first is a precursor for atomic layer or chemical vapour deposition, a fragment of one or the product of its earlier exchanges, and the other a co-reactant, etchant, by-product or radical that it may meet. Such reactions run where doses overlap, and are only analogues of those on a surface. The reaction was listed by rule, so the same pair may react faster in another way, and its molecules may never have been made. Each is taken as a monomer, though some, such as BH3 and many of Al's, dimerise. Formulas show which atoms are joined, and no multiple bonds.", "method": {"program": "PySCF 2.15.1, in Gaussian basis sets with density fitting. Elements beyond Kr have scalar-relativistic core potentials, and lighter ones no relativity.", "search": "The learned potential OrbMol-v2 searched each molecule's shapes, conformers and spins. It sought the path from random guesses with the bonds half made, and by drawing the free molecules together, and followed each saddle down on both sides. Isomers of one complex are taken to interconvert freely.", "structures": "The lowest few forms of each molecule and the lowest path's saddles were relaxed in ωB97X-D3(BJ), in def2-TZVP with def2-SVP on C and H. So were that path's intermediates, and the reactants' complex and the deepest one where the potential binds them by over 34 kJ/mol, in one whole spin. That functional also gave the harmonic vibrations (by finite differences), the dipoles, the Mayer bond orders and the Hirshfeld charges, whose free atoms are spherical, spin-restricted Hartree–Fock ones.", "energies": "Single points on those structures in def2-TZVPD, with no counterpoise correction. ωB97M-V is the main method, and each molecule has the spin that is lowest in it. Open shells are unrestricted, and so is a singlet saddle, pair's complex or molecule with a partly filled d shell, where ωB97X-D3(BJ) finds that lower. Those states were tested for stability only in that functional, from which the others start. The d⁰ molecules of Cr, Ru and Os were tested too, unless a doubt says otherwise, but are taken as open shells only where all four functionals prefer that by 8 kJ/mol or more, since exact exchange favours it. Other singlet molecules are restricted and untested. r²SCAN has no exact exchange, and usually puts barriers too low. Spin–orbit coupling is left out, but for the levels of free O, OH and halogen atoms, which are from separate first-order PBE0 runs in our DFT code.", "thermal_terms": "Ideal gases at 1 bar, of rigid rotors with unscaled harmonic vibrations, each in one conformer. The entropy of modes under about 100 cm⁻¹ is damped by Grimme's formula. All the methods share these terms.", "rates": "Transition-state theory from the free reactants over each saddle, with Eckart's tunnelling. That is in series with their meeting, as hard spheres 5 Å across, and with the products' parting, by detailed balance with such a meeting (or for a single product, with its falling apart at kT/h). They're forward rates, in the limit of high pressure, with any complex in a steady state. An error of 10 kJ/mol changes one eightfold at 300 °C. The shared entropies' error can be tenfold too, and isn't in the spread."}, "known_errors": ["Against measurements on small molecules, ωB97M-V missed three of our five marks. Its reaction enthalpies are off by 7 kJ/mol on average (8%) in 27 cases with no transition metal, which passed, and by 20 (24%) in 14 with one, which missed. Its 16 rates of abstraction are off threefold on average, which passed. Its 12 other rates are off twentyfold, and their changes between like cases by 106%, which missed. The worst are its only two of transition metals: Ti(NMe2)4 with NH3 is ten million times too slow, for no known reason, and Fe(CO)4 with H2, which changes spin, 20,000 times too fast. Its 20 activation energies are off by 7 kJ/mol (42%), which missed. In that order CCSD(T), which lacks that Ti case, is off by 6%, 16%, elevenfold, eightfold and 21%. Four more cases have no calculated rate. Nearly all the rates are of silanes and germanes, and none is of Mo, W, Ru, Rh or Ir, nor of an exchange between centres, a silylation, an addition to an oxo or a transfer of O.", "In 47 random cases with a rate, most of them small, a separate search from other random starts gave one over ten times higher in 1 (2%), by 300,000 times, and over ten times lower in 2.", "DFT refines only the potential's lowest saddle for a stage, unless that fails. "], "molecules": {"Rh(hfac)(CO)2": {"spin": "singlet", "reacting_bonds": ["Rh–O 2.05 Å, order 0.37; summed over that group's 2 donor atoms, 0.74"], "charges_e": ["Rh +0.25"], "dipole_D": 1.22, "symmetry_number": 2}, "BCl3": {"spin": "singlet", "reacting_bonds": ["B–Cl 1.74 Å, order 1.33"], "charges_e": ["B +0.16"], "dipole_D": 0.0, "symmetry_number": 6}, "RhCl(CO)2": {"spin": "singlet", "reacting_bonds": ["Rh–Cl 2.24 Å, order 0.84"], "charges_e": ["Rh +0.27"], "dipole_D": 3.4, "symmetry_number": 1}, "BCl2OC(CF3)(CHC(CF3)(O))": {"spin": "singlet", "reacting_bonds": ["B–O 1.53 Å, order 0.86; summed over that group's 2 donor atoms, 1.73"], "charges_e": ["B +0.15"], "dipole_D": 4.44, "symmetry_number": 1}}, "reaction_enthalpy_at_298_K_kJ_mol": {"ωB97M-V": 29.7, "PW6B95-D3(BJ)": 30.1, "PBE0-D3(BJ)": 25.8, "r²SCAN-D4": 33.7, "range": "7.9 kJ/mol, 26% of their mean size", "signs": "agree"}, "of_which_zero_point_kJ_mol": 1.7, "reaction_entropy_at_298_K_J_mol_K": 18.1, "ωB97M-V_reaction_free_energy_at_1_bar_kJ_mol": {"100 °C": 23.0, "200 °C": 21.3, "300 °C": 19.5, "400 °C": 17.8}, "paths": [{"whole_spin": "singlet", "tries": 128, "path": "The lowest that one search found. A lower one may exist.", "another_search": "Those tries were in two searches, and the other's path is 1.2 powers of ten slower at 300 °C in ωB97M-V.", "stages": [{"saddle_between": "the reactants' complex and an intermediate with both the old and the new bonds, by descents on the potential, whose saddle is like this one", "imaginary_mode_cm-1": "46i", "enthalpy_over_the_free_reactants_at_298_K_kJ_mol": {"ωB97M-V": 9.6, "PW6B95-D3(BJ)": 24.6, "PBE0-D3(BJ)": 24.0, "r²SCAN-D4": 28.1, "range": "18.5 kJ/mol, 86% of their mean size", "signs": "agree"}, "of_which_zero_point_kJ_mol": 1.8, "entropy_at_298_K_J_mol_K": -185.2, "parting": ["Rh–O 2.10 Å, order 0.28; summed over that group's 2 donor atoms, 0.41", "B–Cl 1.88 Å, order 0.99"], "forming": ["Rh–Cl 2.72 Å, order 0.33", "B–O 1.56 Å, order 0.66"], "charge_on_the_first_reactants_atoms_e": 0.32, "structure_Å": "Rh 0.00 0.00 0.00; C -0.49 -0.10 -1.77; O -0.78 -0.19 -2.87; C -0.68 1.73 0.04; O -1.10 2.79 0.05; O 0.68 -1.99 -0.03; C 0.51 -2.84 0.84; C -0.18 -2.70 2.10; H -0.49 -3.62 2.61; C -0.42 -1.51 2.71; O -0.08 -0.33 2.23; C -1.25 -1.52 4.01; F -2.52 -1.85 3.70; F -1.27 -0.33 4.60; F -0.79 -2.43 4.88; C 1.08 -4.25 0.54; F 0.07 -5.14 0.54; F 1.95 -4.61 1.49; F 1.68 -4.29 -0.64; Cl 0.39 2.16 3.23; B 1.07 0.53 2.83; Cl 1.84 -0.34 4.22; Cl 2.25 0.65 1.37"}, {"saddle_between": "an intermediate with both the old and the new bonds and the products' complex, by descents in DFT", "imaginary_mode_cm-1": "23i", "enthalpy_over_the_free_reactants_at_298_K_kJ_mol": {"ωB97M-V": 2.8, "PW6B95-D3(BJ)": 8.3, "PBE0-D3(BJ)": 14.6, "r²SCAN-D4": 14.5, "range": "11.8 kJ/mol, 117% of their mean size", "signs": "agree"}, "of_which_zero_point_kJ_mol": 2.8, "entropy_at_298_K_J_mol_K": -175.5, "parting": ["Rh–O 2.14 Å, order 0.18", "B–Cl 3.20 Å, order 0.09"], "forming": ["Rh–Cl 2.32 Å, order 0.72", "B–O 1.38 Å, order 1.20"], "charge_on_the_first_reactants_atoms_e": 0.24, "structure_Å": "Rh 0.00 0.00 0.00; C 1.47 1.08 -0.43; O 2.37 1.73 -0.68; C -1.17 1.18 -0.78; O -1.92 1.89 -1.25; O 1.24 -1.53 0.84; C 1.31 -2.42 1.65; C 0.74 -2.50 3.00; H 0.92 -3.43 3.54; C 0.12 -1.51 3.67; O -0.08 -0.28 3.19; C -0.27 -1.77 5.15; F -0.46 -0.61 5.79; F 0.72 -2.43 5.77; F -1.38 -2.51 5.24; C 2.16 -3.67 1.26; F 2.63 -3.56 0.03; F 1.41 -4.78 1.35; F 3.19 -3.79 2.12; Cl -1.02 2.13 2.66; B -1.23 0.48 3.17; Cl -2.77 -0.10 3.71; Cl -1.79 -1.34 0.59"}], "lowest_complexes_found": [{"what": "the products' complex", "enthalpy_over_the_free_reactants_at_298_K_kJ_mol": {"ωB97M-V": -82.9, "PW6B95-D3(BJ)": -75.9, "PBE0-D3(BJ)": -79.9, "r²SCAN-D4": -76.1, "range": "7.0 kJ/mol, 9% of their mean size", "signs": "agree"}, "entropy_at_298_K_J_mol_K": -181.8, "parting": ["Rh–O 3.36 Å, order 0.00", "B–Cl 3.87 Å, order 0.00"], "forming": ["Rh–Cl 2.33 Å, order 0.68", "B–O 1.48 Å, order 0.97; summed over that group's 2 donor atoms, 1.90"], "other_bonds_between_the_two": ["Rh–Cl 2.44 Å, order 0.45", "C–Cl 2.85 Å, order 0.15"], "charge_on_the_first_reactants_atoms_e": 0.32}, {"what": "an intermediate with both the old and the new bonds", "enthalpy_over_the_free_reactants_at_298_K_kJ_mol": {"ωB97M-V": -14.5, "PW6B95-D3(BJ)": -2.6, "PBE0-D3(BJ)": -5.5, "r²SCAN-D4": 2.8, "range": "17.3 kJ/mol, of values near zero", "signs": "differ"}, "entropy_at_298_K_J_mol_K": -173.0, "parting": ["Rh–O 2.10 Å, order 0.28", "B–Cl 1.98 Å, order 0.77"], "forming": ["Rh–Cl 2.38 Å, order 0.54", "B–O 1.47 Å, order 0.94"], "charge_on_the_first_reactants_atoms_e": 0.23}]}], "rates": {"°C": [100, 200, 300, 400], "log10_rate_constant_cm3_per_molecule_and_s": {"ωB97M-V": [-17.5, -17.1, -16.8, -16.6], "PW6B95-D3(BJ)": [-19.6, -18.8, -18.2, -17.7], "PBE0-D3(BJ)": [-19.5, -18.7, -18.1, -17.7], "r²SCAN-D4": [-20.1, -19.2, -18.5, -18.0], "range": [2.6, 2.1, 1.7, 1.4]}, "ωB97M-V_log10_chance_per_collision": [-7.9, -7.6, -7.3, -7.1], "ωB97M-V_limited_at_300_°C_by": "a saddle", "ωB97M-V_tunnelling_factor_at_the_highest_saddle": [1.0, 1.0, 1.0, 1.0]}, "run_times": ["search over shapes, conformers and spins, with the learned potential OrbMol-v2, 4 runs (4 to 19 atoms): 11 to 76 s each on 4 vCPUs (AMD EPYC, Intel Xeon).", "ωB97X-D3(BJ) relaxations and vibrations, and single points in four functionals, in PySCF (19 atoms): 2,607 s on 32 vCPUs (Intel Xeon).", "ωB97X-D3(BJ) relaxations and vibrations, and single points in four functionals, in PySCF (4 atoms): 66 s on 4 vCPUs (AMD EPYC).", "ωB97X-D3(BJ) relaxations and vibrations, and single points in four functionals, in PySCF, 2 runs (6 to 17 atoms): 1,873 to 3,271 s each on 16 vCPUs (AMD EPYC).", "search for a reaction's path, with the learned potential OrbMol-v2, 2 runs (23 atoms): 545 to 798 s each on 16 vCPUs (AMD EPYC, Intel Xeon).", "ωB97X-D3(BJ) saddle search and vibrations, and single points in four functionals, in PySCF, 3 runs (23 atoms): 6,222 to 7,470 s each on 32 vCPUs (AMD EPYC, Intel Xeon).", "ωB97X-D3(BJ) relaxation of a complex, its vibrations, and single points in four functionals, in PySCF, 4 runs (23 atoms): 11,223 to 18,803 s each on 32 vCPUs (AMD EPYC, Intel Xeon).", "a saddle search in PySCF, with no result as it passed its time limit: 60,004 s on 32 vCPUs (Intel Xeon).", "ωB97X-D3(BJ) saddle search and vibrations, and single points in four functionals, in PySCF (23 atoms): 48,231 s on 60 vCPUs (AMD EPYC)."]}